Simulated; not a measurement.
{"series": "Thermal ALD from Rh(hfac)(CO)2 and O2 and then H2", "what_changes": "the film or its face", "about": "These values are gathered from the members' own records, and the series may have further members that aren't given here. A pair of members is compared in the methods that have both. The methods disagree on it if two put it in opposite orders, each by more than any stated margin, and it's otherwise too close to tell if one is within that margin. Signs are counted likewise. A percentage is null where the mean size is within the margin. Agreement between methods doesn't show that they're right.", "quantities": [{"quantity": "the lowest temperature at which the film grows, limited or not, in K", "methods_and_checks": ["Our own mean-field simulations of thermal ALD on one face of the film, every 25 °C from 50 to 650 °C, with rate constants from plane-wave DFT: rev-vdW-DF2's structures and vibrations, and each functional's single points. Doses are 10 Pa of the precursor for 2 s and 100 Pa of each co-reactant for 10 s. optB88-vdW is close kin to rev-vdW-DF2, and RPBE has no dispersion, which can give a molecule a false barrier to landing. The model has only the film's own surface and buries free carbon only where a quantity says so, so it can miss the decomposition that ends a real window. It assumes that by-products never return, so that an uphill cycle can run, that a dose of Si or B limits itself, and that just one layer of a compound film can react in a cycle, and mixes freely. It also assumes that H and a co-reactant's own species don't crowd the precursor's, though in DFT's layers they do. Many windows rest on that, so a note gives rev-vdW-DF2's value with shared crowding where it differs. Each cycle has its own list of steps, whose choice can change a carbon-bearing precursor's growth hundreds of times, and decide whether there is any. A full layer can jam, since a step's products need their whole size in it, which can give a false lack of growth. Growth can be very sensitive to those sizes: making one residue 7% smaller cut one cycle's a hundredfold, and giving fragments that differ only in H their own sizes, in place of one, moved some onsets by over 200 K, in several functionals alike. Growth counts as the film's where it's near its composition, the precursor doesn't go on depositing with its residues, and no one foreign solid stays favoured, with over one atom a nm² of its foreign elements on the face, through all the doses (in unlimited growth, the precursor's) of the last cycle, or of most of the last ones where they swing. One usually is after some dose, so a real film may be impure. Growth doesn't count as self-limited where a longer dose of the precursor, or of a co-reactant with Al or Zn, was found to raise the deposit steeply, to several layers. All four functionals put every checked deposition from a halide, a carbonyl or RuO4 too far uphill, by about half of its enthalpy's mean size, so a lack of growth, or etching, may be false even where they agree. This model missed our pass mark against published processes (70% of each outcome right, and temperatures within 50 K, better than guessing their median and 75% in order). So did an earlier version, whose cases guided its changes. It ran at its own doses, on flat faces, and is fitted to no case, but wasn't built blind to any. Growth counted, self-limited or not, at any temperature that the paper tried, unless one foreign solid stayed favoured. The figures are rev-vdW-DF2's. Its new cases are too few for a pass. Of 6 processes that grew the metal, it grew it in 3, but all of those are just old cases with one more dose. In 6 that grew an oxide or a nitride, it grew no metal, but nothing else either. For 7 precursors, its temperatures of decomposition were a mean 219 K from the published ones (42% of the absolute temperature; +162 K with its sign), or 120 K (23%; +40 K) if their carbon can become graphite, against 85 K for guessing their median. Many of the published ones are only upper bounds, and one is disputed. On the old cases, which are no test of the changes, it grew the metal in 19 of the 24 that did (RPBE in 4, and rev-vdW-DF2 in 2 if every adsorbate crowds every other), and wrongly in 3 of the 11 that didn't. It was off by 78 K (16%; +58 K) in 18 lowest reported temperatures of growth, against 47 K for guessing, and by 267 K (50%; +255 K) in 8 of decomposition, or 126 K (24%; +37 K) with graphite, against 86 K. Temperatures outside 50 to 650 °C count as those ends, and without graphite 9 of the 15 precursors didn't decompose below 650 °C. Most of the processes that grew the metal burn the ligands of Ru, Rh or Ir, and none confirms the model's growth from a chloride, or of a silicide or an aluminide. The model also missed our pass mark on published processes for Co, Cu, Ni, Pt, W and four nitrides, with no silicide or aluminide among them. They were listed beforehand, but the model was then changed after runs on closely related cycles, and a few weren't calculated. In rev-vdW-DF2 it grew the metal in 13 of 15 that did (7 if every adsorbate crowds every other, and 4 in RPBE), though two of those were only a Cu precursor's own decomposition. The count stayed at 13 until more of nitrogen's steps were added, which made it 14, but that came after these results had been seen, so the gain is no test. It grew the metal in just 2 of 12 more that had been set aside as poorer tests. It grew a conducting nitride in 2 of 10 that did, and only from 450 °C. Of 28 that gave an oxide, another nitride or nothing, it wrongly grew the conductor in 11 (4 with that crowding), and nothing in 14. With O₂ or O₃ as the only co-reactant, all 12 processes of Co, Cu, Ni and W really gave oxides, but it gave the metal in 7. It was off by a mean 122 K (23% of the absolute temperature; +89 K with its sign) in 11 lowest reported temperatures of growth, most of all on the nitrides, against 79 K for guessing their median. In 11 temperatures of decomposition, many only bounds and none on Cu or Ni, it was off by 264 K (51%; +264 K), or 135 K (26%; +84 K) with graphite, against 66 K. Those figures count as 650 °C the 2 that didn't grow below that, and the 7 that didn't decompose (1 with graphite)."], "members": [{"member": "Rh(100)", "note": "Perhaps lower in rev-vdW-DF2, r²SCAN+rVV10 and optB88-vdW. With shared crowding, 373 K. At 225 °C, in most or all of the last cycles, rev-vdW-DF2 favours solid RhO2 after O2, by 0.50 eV an atom. The model keeps such atoms on top, for another dose to remove, so a real film may be less pure, or that solid. The precursor's carbon has no sink in the model's main runs, so any that stays shuts the face, and limits the growth by assumption. A lack of deposition by the precursor alone, or a window's upper end, is therefore no sign that it's stable. In the other limit, if its carbon can also become graphite with no barrier, which may be too easy, the precursor alone still stops up to 650 °C in rev-vdW-DF2. Other residues, or fragments that don't reach bare C, can still shut the face, so that is no sign of stability either. RhO2 leaves as fast as its vapour pressure in the model allows at 350 to 425 °C in RPBE. That rate is an upper bound, and the pressure can be several powers of ten off, so any etching, onset or end of growth there is unsure. At 150 to 250 °C in rev-vdW-DF2; 50 and 200 °C in r²SCAN+rVV10; 175 to 250 °C in optB88-vdW the cycles don't settle, but swing, and their mean is given. Such swings need the model's uniform layer, and may not be real. Up to 400 °C the film is etched as RhO2 in only some functionals (400 °C in RPBE), so that may be their error. At 400 °C that gas's vapour pressure is about 1e-16 Pa in rev-vdW-DF2, 1e-21 Pa in r²SCAN+rVV10, 1e-17 Pa in optB88-vdW and 1e-4 Pa in RPBE. Near or below the simulated amounts of O*, DFT's layers rebuild the face or react, so their saturation is unsure, and a real face may go on reacting.", "rev-vdW-DF2": 323.0, "r²SCAN+rVV10": 323.0, "optB88-vdW": 323.0, "RPBE": 398.0}, {"member": "Rh(111)", "note": "With shared crowding, 398 K. The cycles already deposit from 323 K in rev-vdW-DF2 (solid C), and only the favouring of that solid keeps this from counting. How much of it would form wasn't calculated. At 250 °C rev-vdW-DF2 favours solid C after Rh(hfac)(CO)2, by 0.76 eV an atom; and RhO2 after O2, by 0.37 eV an atom. The model keeps such atoms on top, for another dose to remove, so a real film may be less pure, or that solid. Its outcome depends on steps whose tops weren't found. The precursor's carbon has no sink in the model's main runs, so any that stays shuts the face, and limits the growth by assumption. A lack of deposition by the precursor alone, or a window's upper end, is therefore no sign that it's stable. In the other limit, if its carbon can also become graphite with no barrier, which may be too easy, the precursor alone still stops up to 650 °C in rev-vdW-DF2. Other residues, or fragments that don't reach bare C, can still shut the face, so that is no sign of stability either. RhO2 leaves as fast as its vapour pressure in the model allows at 350 to 400 °C in RPBE. That rate is an upper bound, and the pressure can be several powers of ten off, so any etching, onset or end of growth there is unsure. Up to 400 °C the film is etched as RhO2 in only some functionals (400 °C in RPBE), so that may be their error. At 400 °C that gas's vapour pressure is about 1e-16 Pa in rev-vdW-DF2, 1e-21 Pa in r²SCAN+rVV10, 1e-17 Pa in optB88-vdW and 1e-4 Pa in RPBE.", "rev-vdW-DF2": 348.0, "r²SCAN+rVV10": 373.0, "optB88-vdW": 398.0, "RPBE": 473.0}, {"member": "Rh(211)", "note": "Perhaps lower in optB88-vdW. With shared crowding, 523 K. At 275 °C rev-vdW-DF2 favours solid C after Rh(hfac)(CO)2, by 0.68 eV an atom; and RhO2 after O2, by 0.45 eV an atom. The model keeps such atoms on top, for another dose to remove, so a real film may be less pure, or that solid. In the model all sites are alike, and each fragment and top has the best place that was found, so on this face every site can act as the step's edge, and the terraces have no paths of their own. As the precursor lands, a ligand already lets go of much of its hold on the metal, so its binding includes that, and its first barriers aren't those of the whole molecule. Whether a search finds such a form is partly chance, and can make similar precursors' binding differ by over 2 eV. The precursor's carbon has no sink in the model's main runs, so any that stays shuts the face, and limits the growth by assumption. A lack of deposition by the precursor alone, or a window's upper end, is therefore no sign that it's stable. In the other limit, if its carbon can also become graphite with no barrier, which may be too easy, the precursor alone still stops up to 650 °C in rev-vdW-DF2. Other residues, or fragments that don't reach bare C, can still shut the face, so that is no sign of stability either. RhO2 leaves as fast as its vapour pressure in the model allows at 350 to 425 °C in RPBE. That rate is an upper bound, and the pressure can be several powers of ten off, so any etching, onset or end of growth there is unsure. At 50 °C in RPBE the cycles don't settle, but swing, and their mean is given. Such swings need the model's uniform layer, and may not be real. Near or below the simulated amounts of O*, DFT's layers rebuild the face or react, so their saturation is unsure, and a real face may go on reacting.", "rev-vdW-DF2": 423.0, "r²SCAN+rVV10": 373.0, "optB88-vdW": 323.0, "RPBE": 548.0}], "agreement": {"margin": 25.0, "all methods but RPBE": {"on_each_member's_sign": {"agree": 3, "disagree": 0}, "on_each_pair's_order": {"agree": 0, "disagree": 1, "too_close_to_tell": 2}}, "all methods": {"on_each_member's_sign": {"agree": 3, "disagree": 0}, "on_each_pair's_order": {"agree": 0, "disagree": 1, "too_close_to_tell": 2}}, "r²SCAN+rVV10 against rev-vdW-DF2": {"on_each_member's_sign": {"agree": 3, "disagree": 0}, "on_each_pair's_order": {"agree": 1, "disagree": 0, "too_close_to_tell": 2}, "mean_difference": -8.33, "mean_absolute_difference_as_percent_of_the_mean_size": 6.9, "mean_absolute_difference_in_changes_between_members_as_percent_of_their_mean_size": 75.0}, "optB88-vdW against rev-vdW-DF2": {"on_each_member's_sign": {"agree": 3, "disagree": 0}, "on_each_pair's_order": {"agree": 0, "disagree": 1, "too_close_to_tell": 2}, "mean_difference": -16.7, "mean_absolute_difference_as_percent_of_the_mean_size": 13.7, "mean_absolute_difference_in_changes_between_members_as_percent_of_their_mean_size": 150.0}, "RPBE against rev-vdW-DF2": {"on_each_member's_sign": {"agree": 3, "disagree": 0}, "on_each_pair's_order": {"agree": 2, "disagree": 0, "too_close_to_tell": 1}, "mean_difference": 108.0, "mean_absolute_difference_as_percent_of_the_mean_size": 29.7, "mean_absolute_difference_in_changes_between_members_as_percent_of_their_mean_size": 50.0}}}, {"quantity": "the lowest temperature at which one dose of the precursor by itself leaves a C atom a nm² in broken ligands, in K", "methods_and_checks": ["Our own mean-field simulations of thermal ALD on one face of the film, every 25 °C from 50 to 650 °C, with rate constants from plane-wave DFT: rev-vdW-DF2's structures and vibrations, and each functional's single points. Doses are 10 Pa of the precursor for 2 s and 100 Pa of each co-reactant for 10 s. optB88-vdW is close kin to rev-vdW-DF2, and RPBE has no dispersion, which can give a molecule a false barrier to landing. The model has only the film's own surface and buries free carbon only where a quantity says so, so it can miss the decomposition that ends a real window. It assumes that by-products never return, so that an uphill cycle can run, that a dose of Si or B limits itself, and that just one layer of a compound film can react in a cycle, and mixes freely. It also assumes that H and a co-reactant's own species don't crowd the precursor's, though in DFT's layers they do. Many windows rest on that, so a note gives rev-vdW-DF2's value with shared crowding where it differs. Each cycle has its own list of steps, whose choice can change a carbon-bearing precursor's growth hundreds of times, and decide whether there is any. A full layer can jam, since a step's products need their whole size in it, which can give a false lack of growth. Growth can be very sensitive to those sizes: making one residue 7% smaller cut one cycle's a hundredfold, and giving fragments that differ only in H their own sizes, in place of one, moved some onsets by over 200 K, in several functionals alike. Growth counts as the film's where it's near its composition, the precursor doesn't go on depositing with its residues, and no one foreign solid stays favoured, with over one atom a nm² of its foreign elements on the face, through all the doses (in unlimited growth, the precursor's) of the last cycle, or of most of the last ones where they swing. One usually is after some dose, so a real film may be impure. Growth doesn't count as self-limited where a longer dose of the precursor, or of a co-reactant with Al or Zn, was found to raise the deposit steeply, to several layers. All four functionals put every checked deposition from a halide, a carbonyl or RuO4 too far uphill, by about half of its enthalpy's mean size, so a lack of growth, or etching, may be false even where they agree. This model missed our pass mark against published processes (70% of each outcome right, and temperatures within 50 K, better than guessing their median and 75% in order). So did an earlier version, whose cases guided its changes. It ran at its own doses, on flat faces, and is fitted to no case, but wasn't built blind to any. Growth counted, self-limited or not, at any temperature that the paper tried, unless one foreign solid stayed favoured. The figures are rev-vdW-DF2's. Its new cases are too few for a pass. Of 6 processes that grew the metal, it grew it in 3, but all of those are just old cases with one more dose. In 6 that grew an oxide or a nitride, it grew no metal, but nothing else either. For 7 precursors, its temperatures of decomposition were a mean 219 K from the published ones (42% of the absolute temperature; +162 K with its sign), or 120 K (23%; +40 K) if their carbon can become graphite, against 85 K for guessing their median. Many of the published ones are only upper bounds, and one is disputed. On the old cases, which are no test of the changes, it grew the metal in 19 of the 24 that did (RPBE in 4, and rev-vdW-DF2 in 2 if every adsorbate crowds every other), and wrongly in 3 of the 11 that didn't. It was off by 78 K (16%; +58 K) in 18 lowest reported temperatures of growth, against 47 K for guessing, and by 267 K (50%; +255 K) in 8 of decomposition, or 126 K (24%; +37 K) with graphite, against 86 K. Temperatures outside 50 to 650 °C count as those ends, and without graphite 9 of the 15 precursors didn't decompose below 650 °C. Most of the processes that grew the metal burn the ligands of Ru, Rh or Ir, and none confirms the model's growth from a chloride, or of a silicide or an aluminide. The model also missed our pass mark on published processes for Co, Cu, Ni, Pt, W and four nitrides, with no silicide or aluminide among them. They were listed beforehand, but the model was then changed after runs on closely related cycles, and a few weren't calculated. In rev-vdW-DF2 it grew the metal in 13 of 15 that did (7 if every adsorbate crowds every other, and 4 in RPBE), though two of those were only a Cu precursor's own decomposition. The count stayed at 13 until more of nitrogen's steps were added, which made it 14, but that came after these results had been seen, so the gain is no test. It grew the metal in just 2 of 12 more that had been set aside as poorer tests. It grew a conducting nitride in 2 of 10 that did, and only from 450 °C. Of 28 that gave an oxide, another nitride or nothing, it wrongly grew the conductor in 11 (4 with that crowding), and nothing in 14. With O₂ or O₃ as the only co-reactant, all 12 processes of Co, Cu, Ni and W really gave oxides, but it gave the metal in 7. It was off by a mean 122 K (23% of the absolute temperature; +89 K with its sign) in 11 lowest reported temperatures of growth, most of all on the nitrides, against 79 K for guessing their median. In 11 temperatures of decomposition, many only bounds and none on Cu or Ni, it was off by 264 K (51%; +264 K), or 135 K (26%; +84 K) with graphite, against 66 K. Those figures count as 650 °C the 2 that didn't grow below that, and the 7 that didn't decompose (1 with graphite)."], "members": [{"member": "Rh(100)", "note": "Perhaps lower in rev-vdW-DF2, r²SCAN+rVV10, optB88-vdW and RPBE. The precursor's carbon has no sink in the model's main runs, so any that stays shuts the face, and limits the growth by assumption. A lack of deposition by the precursor alone, or a window's upper end, is therefore no sign that it's stable. In the other limit, if its carbon can also become graphite with no barrier, which may be too easy, the precursor alone still stops up to 650 °C in rev-vdW-DF2. Other residues, or fragments that don't reach bare C, can still shut the face, so that is no sign of stability either. Near or below the simulated amounts of O*, DFT's layers rebuild the face or react, so their saturation is unsure, and a real face may go on reacting.", "rev-vdW-DF2": 323.0, "r²SCAN+rVV10": 323.0, "optB88-vdW": 323.0, "RPBE": 323.0}, {"member": "Rh(111)", "note": "Perhaps lower in rev-vdW-DF2 and optB88-vdW. Its outcome depends on steps whose tops weren't found. The precursor's carbon has no sink in the model's main runs, so any that stays shuts the face, and limits the growth by assumption. A lack of deposition by the precursor alone, or a window's upper end, is therefore no sign that it's stable. In the other limit, if its carbon can also become graphite with no barrier, which may be too easy, the precursor alone still stops up to 650 °C in rev-vdW-DF2. Other residues, or fragments that don't reach bare C, can still shut the face, so that is no sign of stability either.", "rev-vdW-DF2": 323.0, "r²SCAN+rVV10": 348.0, "optB88-vdW": 323.0, "RPBE": 498.0}, {"member": "Rh(211)", "note": "Perhaps lower in rev-vdW-DF2, r²SCAN+rVV10, optB88-vdW and RPBE. In the model all sites are alike, and each fragment and top has the best place that was found, so on this face every site can act as the step's edge, and the terraces have no paths of their own. As the precursor lands, a ligand already lets go of much of its hold on the metal, so its binding includes that, and its first barriers aren't those of the whole molecule. Whether a search finds such a form is partly chance, and can make similar precursors' binding differ by over 2 eV. The precursor's carbon has no sink in the model's main runs, so any that stays shuts the face, and limits the growth by assumption. A lack of deposition by the precursor alone, or a window's upper end, is therefore no sign that it's stable. In the other limit, if its carbon can also become graphite with no barrier, which may be too easy, the precursor alone still stops up to 650 °C in rev-vdW-DF2. Other residues, or fragments that don't reach bare C, can still shut the face, so that is no sign of stability either. Near or below the simulated amounts of O*, DFT's layers rebuild the face or react, so their saturation is unsure, and a real face may go on reacting.", "rev-vdW-DF2": 323.0, "r²SCAN+rVV10": 323.0, "optB88-vdW": 323.0, "RPBE": 323.0}], "agreement": {"margin": 25.0, "all methods but RPBE": {"on_each_member's_sign": {"agree": 3, "disagree": 0}, "on_each_pair's_order": {"agree": 0, "disagree": 0, "too_close_to_tell": 3}}, "all methods": {"on_each_member's_sign": {"agree": 3, "disagree": 0}, "on_each_pair's_order": {"agree": 0, "disagree": 0, "too_close_to_tell": 3}}, "r²SCAN+rVV10 against rev-vdW-DF2": {"on_each_member's_sign": {"agree": 3, "disagree": 0}, "on_each_pair's_order": {"agree": 0, "disagree": 0, "too_close_to_tell": 3}, "mean_difference": 8.33, "mean_absolute_difference_as_percent_of_the_mean_size": 2.6, "mean_absolute_difference_in_changes_between_members_as_percent_of_their_mean_size": null}, "optB88-vdW against rev-vdW-DF2": {"on_each_member's_sign": {"agree": 3, "disagree": 0}, "on_each_pair's_order": {"agree": 0, "disagree": 0, "too_close_to_tell": 3}, "mean_difference": 0.0, "mean_absolute_difference_as_percent_of_the_mean_size": 0.0, "mean_absolute_difference_in_changes_between_members_as_percent_of_their_mean_size": null}, "RPBE against rev-vdW-DF2": {"on_each_member's_sign": {"agree": 3, "disagree": 0}, "on_each_pair's_order": {"agree": 0, "disagree": 0, "too_close_to_tell": 3}, "mean_difference": 58.3, "mean_absolute_difference_as_percent_of_the_mean_size": 18.1, "mean_absolute_difference_in_changes_between_members_as_percent_of_their_mean_size": null}}}, {"quantity": "the width of the film's window of self-limited growth up to 400 °C, in K (25 for each temperature in it)", "methods_and_checks": ["Our own mean-field simulations of thermal ALD on one face of the film, every 25 °C from 50 to 650 °C, with rate constants from plane-wave DFT: rev-vdW-DF2's structures and vibrations, and each functional's single points. Doses are 10 Pa of the precursor for 2 s and 100 Pa of each co-reactant for 10 s. optB88-vdW is close kin to rev-vdW-DF2, and RPBE has no dispersion, which can give a molecule a false barrier to landing. The model has only the film's own surface and buries free carbon only where a quantity says so, so it can miss the decomposition that ends a real window. It assumes that by-products never return, so that an uphill cycle can run, that a dose of Si or B limits itself, and that just one layer of a compound film can react in a cycle, and mixes freely. It also assumes that H and a co-reactant's own species don't crowd the precursor's, though in DFT's layers they do. Many windows rest on that, so a note gives rev-vdW-DF2's value with shared crowding where it differs. Each cycle has its own list of steps, whose choice can change a carbon-bearing precursor's growth hundreds of times, and decide whether there is any. A full layer can jam, since a step's products need their whole size in it, which can give a false lack of growth. Growth can be very sensitive to those sizes: making one residue 7% smaller cut one cycle's a hundredfold, and giving fragments that differ only in H their own sizes, in place of one, moved some onsets by over 200 K, in several functionals alike. Growth counts as the film's where it's near its composition, the precursor doesn't go on depositing with its residues, and no one foreign solid stays favoured, with over one atom a nm² of its foreign elements on the face, through all the doses (in unlimited growth, the precursor's) of the last cycle, or of most of the last ones where they swing. One usually is after some dose, so a real film may be impure. Growth doesn't count as self-limited where a longer dose of the precursor, or of a co-reactant with Al or Zn, was found to raise the deposit steeply, to several layers. All four functionals put every checked deposition from a halide, a carbonyl or RuO4 too far uphill, by about half of its enthalpy's mean size, so a lack of growth, or etching, may be false even where they agree. This model missed our pass mark against published processes (70% of each outcome right, and temperatures within 50 K, better than guessing their median and 75% in order). So did an earlier version, whose cases guided its changes. It ran at its own doses, on flat faces, and is fitted to no case, but wasn't built blind to any. Growth counted, self-limited or not, at any temperature that the paper tried, unless one foreign solid stayed favoured. The figures are rev-vdW-DF2's. Its new cases are too few for a pass. Of 6 processes that grew the metal, it grew it in 3, but all of those are just old cases with one more dose. In 6 that grew an oxide or a nitride, it grew no metal, but nothing else either. For 7 precursors, its temperatures of decomposition were a mean 219 K from the published ones (42% of the absolute temperature; +162 K with its sign), or 120 K (23%; +40 K) if their carbon can become graphite, against 85 K for guessing their median. Many of the published ones are only upper bounds, and one is disputed. On the old cases, which are no test of the changes, it grew the metal in 19 of the 24 that did (RPBE in 4, and rev-vdW-DF2 in 2 if every adsorbate crowds every other), and wrongly in 3 of the 11 that didn't. It was off by 78 K (16%; +58 K) in 18 lowest reported temperatures of growth, against 47 K for guessing, and by 267 K (50%; +255 K) in 8 of decomposition, or 126 K (24%; +37 K) with graphite, against 86 K. Temperatures outside 50 to 650 °C count as those ends, and without graphite 9 of the 15 precursors didn't decompose below 650 °C. Most of the processes that grew the metal burn the ligands of Ru, Rh or Ir, and none confirms the model's growth from a chloride, or of a silicide or an aluminide. The model also missed our pass mark on published processes for Co, Cu, Ni, Pt, W and four nitrides, with no silicide or aluminide among them. They were listed beforehand, but the model was then changed after runs on closely related cycles, and a few weren't calculated. In rev-vdW-DF2 it grew the metal in 13 of 15 that did (7 if every adsorbate crowds every other, and 4 in RPBE), though two of those were only a Cu precursor's own decomposition. The count stayed at 13 until more of nitrogen's steps were added, which made it 14, but that came after these results had been seen, so the gain is no test. It grew the metal in just 2 of 12 more that had been set aside as poorer tests. It grew a conducting nitride in 2 of 10 that did, and only from 450 °C. Of 28 that gave an oxide, another nitride or nothing, it wrongly grew the conductor in 11 (4 with that crowding), and nothing in 14. With O₂ or O₃ as the only co-reactant, all 12 processes of Co, Cu, Ni and W really gave oxides, but it gave the metal in 7. It was off by a mean 122 K (23% of the absolute temperature; +89 K with its sign) in 11 lowest reported temperatures of growth, most of all on the nitrides, against 79 K for guessing their median. In 11 temperatures of decomposition, many only bounds and none on Cu or Ni, it was off by 264 K (51%; +264 K), or 135 K (26%; +84 K) with graphite, against 66 K. Those figures count as 650 °C the 2 that didn't grow below that, and the 7 that didn't decompose (1 with graphite)."], "members": [{"member": "Rh(100)", "note": "With shared crowding, 325 K. At 225 °C, in most or all of the last cycles, rev-vdW-DF2 favours solid RhO2 after O2, by 0.50 eV an atom. The model keeps such atoms on top, for another dose to remove, so a real film may be less pure, or that solid. The precursor's carbon has no sink in the model's main runs, so any that stays shuts the face, and limits the growth by assumption. A lack of deposition by the precursor alone, or a window's upper end, is therefore no sign that it's stable. In the other limit, if its carbon can also become graphite with no barrier, which may be too easy, the precursor alone still stops up to 650 °C in rev-vdW-DF2. Other residues, or fragments that don't reach bare C, can still shut the face, so that is no sign of stability either. RhO2 leaves as fast as its vapour pressure in the model allows at 350 to 425 °C in RPBE. That rate is an upper bound, and the pressure can be several powers of ten off, so any etching, onset or end of growth there is unsure. At 150 to 250 °C in rev-vdW-DF2; 50 and 200 °C in r²SCAN+rVV10; 175 to 250 °C in optB88-vdW the cycles don't settle, but swing, and their mean is given. Such swings need the model's uniform layer, and may not be real. Up to 400 °C the film is etched as RhO2 in only some functionals (400 °C in RPBE), so that may be their error. At 400 °C that gas's vapour pressure is about 1e-16 Pa in rev-vdW-DF2, 1e-21 Pa in r²SCAN+rVV10, 1e-17 Pa in optB88-vdW and 1e-4 Pa in RPBE. Near or below the simulated amounts of O*, DFT's layers rebuild the face or react, so their saturation is unsure, and a real face may go on reacting.", "rev-vdW-DF2": 375.0, "r²SCAN+rVV10": 375.0, "optB88-vdW": 375.0, "RPBE": 275.0}, {"member": "Rh(111)", "note": "With shared crowding, 275 K. At 250 °C rev-vdW-DF2 favours solid C after Rh(hfac)(CO)2, by 0.76 eV an atom; and RhO2 after O2, by 0.37 eV an atom. The model keeps such atoms on top, for another dose to remove, so a real film may be less pure, or that solid. Its outcome depends on steps whose tops weren't found. The precursor's carbon has no sink in the model's main runs, so any that stays shuts the face, and limits the growth by assumption. A lack of deposition by the precursor alone, or a window's upper end, is therefore no sign that it's stable. In the other limit, if its carbon can also become graphite with no barrier, which may be too easy, the precursor alone still stops up to 650 °C in rev-vdW-DF2. Other residues, or fragments that don't reach bare C, can still shut the face, so that is no sign of stability either. RhO2 leaves as fast as its vapour pressure in the model allows at 350 to 400 °C in RPBE. That rate is an upper bound, and the pressure can be several powers of ten off, so any etching, onset or end of growth there is unsure. Up to 400 °C the film is etched as RhO2 in only some functionals (400 °C in RPBE), so that may be their error. At 400 °C that gas's vapour pressure is about 1e-16 Pa in rev-vdW-DF2, 1e-21 Pa in r²SCAN+rVV10, 1e-17 Pa in optB88-vdW and 1e-4 Pa in RPBE.", "rev-vdW-DF2": 350.0, "r²SCAN+rVV10": 325.0, "optB88-vdW": 300.0, "RPBE": 175.0}, {"member": "Rh(211)", "note": "With shared crowding, 175 K. At 275 °C rev-vdW-DF2 favours solid C after Rh(hfac)(CO)2, by 0.68 eV an atom; and RhO2 after O2, by 0.45 eV an atom. The model keeps such atoms on top, for another dose to remove, so a real film may be less pure, or that solid. In the model all sites are alike, and each fragment and top has the best place that was found, so on this face every site can act as the step's edge, and the terraces have no paths of their own. As the precursor lands, a ligand already lets go of much of its hold on the metal, so its binding includes that, and its first barriers aren't those of the whole molecule. Whether a search finds such a form is partly chance, and can make similar precursors' binding differ by over 2 eV. The precursor's carbon has no sink in the model's main runs, so any that stays shuts the face, and limits the growth by assumption. A lack of deposition by the precursor alone, or a window's upper end, is therefore no sign that it's stable. In the other limit, if its carbon can also become graphite with no barrier, which may be too easy, the precursor alone still stops up to 650 °C in rev-vdW-DF2. Other residues, or fragments that don't reach bare C, can still shut the face, so that is no sign of stability either. RhO2 leaves as fast as its vapour pressure in the model allows at 350 to 425 °C in RPBE. That rate is an upper bound, and the pressure can be several powers of ten off, so any etching, onset or end of growth there is unsure. At 50 °C in RPBE the cycles don't settle, but swing, and their mean is given. Such swings need the model's uniform layer, and may not be real. Near or below the simulated amounts of O*, DFT's layers rebuild the face or react, so their saturation is unsure, and a real face may go on reacting.", "rev-vdW-DF2": 275.0, "r²SCAN+rVV10": 325.0, "optB88-vdW": 300.0, "RPBE": 150.0}], "agreement": {"margin": 25.0, "all methods but RPBE": {"on_each_member's_sign": {"agree": 3, "disagree": 0}, "on_each_pair's_order": {"agree": 1, "disagree": 0, "too_close_to_tell": 2}}, "all methods": {"on_each_member's_sign": {"agree": 3, "disagree": 0}, "on_each_pair's_order": {"agree": 1, "disagree": 0, "too_close_to_tell": 2}}, "r²SCAN+rVV10 against rev-vdW-DF2": {"on_each_member's_sign": {"agree": 3, "disagree": 0}, "on_each_pair's_order": {"agree": 1, "disagree": 0, "too_close_to_tell": 2}, "mean_difference": 8.33, "mean_absolute_difference_as_percent_of_the_mean_size": 7.5, "mean_absolute_difference_in_changes_between_members_as_percent_of_their_mean_size": 75.0}, "optB88-vdW against rev-vdW-DF2": {"on_each_member's_sign": {"agree": 3, "disagree": 0}, "on_each_pair's_order": {"agree": 1, "disagree": 0, "too_close_to_tell": 2}, "mean_difference": -8.33, "mean_absolute_difference_as_percent_of_the_mean_size": 7.5, "mean_absolute_difference_in_changes_between_members_as_percent_of_their_mean_size": 75.0}, "RPBE against rev-vdW-DF2": {"on_each_member's_sign": {"agree": 3, "disagree": 0}, "on_each_pair's_order": {"agree": 1, "disagree": 0, "too_close_to_tell": 2}, "mean_difference": -133.0, "mean_absolute_difference_as_percent_of_the_mean_size": 40.0, "mean_absolute_difference_in_changes_between_members_as_percent_of_their_mean_size": 75.0}}}]}